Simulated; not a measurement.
{"property": "nucleation of a metal on a surface: a small cluster, flat against heaped", "metal": "W", "atoms": 4, "substrate": "α-cristobalite SiO₂(101) with 4.9 Si–CH₃ per nm²", "series": ["W clusters on α-cristobalite SiO₂(101) with 4.9 Si–CH₃ per nm², by the number of atoms", "Clusters of 4 atoms on α-cristobalite SiO₂(101) with 4.9 Si–CH₃ per nm², by the metal", "Clusters of 4 W atoms, by the substrate"], "slab": "The slab was cut from the bulk crystal, with two sheets of tetrahedra. Its lowest layers are held at the bulk's places, and their cut bonds are capped with H. Its top was annealed with the learned potential PET-MAD-S 1.6, and r²SCAN+rVV10 then chose among several forms. Its cell has 128 atoms.", "method": "Plane-wave PAW DFT, with a dipole correction, a 2×2 k-mesh and 0.03 eV of Gaussian smearing, from which the energies are extrapolated to none. r²SCAN+rVV10 (cutoff 570 eV) chose the structures. PBEsol (510 eV) and rev-vdW-DF2 (510 eV) relaxed those again wherever they give a value, with no wider search. All are on r²SCAN+rVV10's lattice. HSE06+D3(BJ) (510 eV) gives single points on r²SCAN+rVV10's structures. In the DFT code each final energy had a search for lower electronic states with collinear spins, which doesn't try every magnetic order. There is no spin–orbit, zero-point or thermal term, and no vibrations were calculated. The free atom is in each method's lowest state, which needn't be the real atom's.", "search": "The learned potentials PET-MAD-S v1.6.0 and PET-OMat-S v1.0.0 (with D3) and a third one relaxed 542 random, grown and altered starts, some of them as deep as the lone adatom, and any that split or came within 4.3 Å of its periodic image was dropped. r²SCAN+rVV10 at 450 eV on a 1×1 k-mesh shifted off Γ began to relax 37 of their low structures, and went on with 10, of which 3 had the full settings. A potential also chose some of the relaxations' steps, but every structure here ends on DFT's own forces (at most 0.06 eV/Å, or 0.08 in the other relaxed methods).", "definitions": "A cluster is heaped if an atom sits on top of others, or stands over 1.2 Å above one and clearly further from the slab, so an upright one counts. Any other is called flat, and can be tilted, puckered or even three-dimensional. Either may be a saddle. One under which a bond of the slab has parted counts apart, as reacted. Reactions, alloying and defects weren't searched for. But for their difference, the energies are of the lower of flat and heaped, and a positive binding is a gain.", "known_errors": "This method missed our own marks against measurements. In r²SCAN+rVV10, dimers' binding on metals had a median error of 47% (0.09 eV; always guessing the measured median gives 34%), too strong in 6 of 14, with the right sign in 10 of 11 changes over 0.1 eV. Lone atoms' binding, nearly all on metals, had a median error of 26% (0.53 eV; always guessing the measured median gives 15%), too strong in 21 of 26, with the right sign in 48 of 62 changes over 0.1 eV. Whether the flat cluster of six is the lower gave the observed wetting in 50 of 59 pairs, and wrongly said 'wets' in 9 and 'does not wet' in 0, while guessing that metals alone are wetted gets 50. No nitride, silica or passivated face was among these. A search of twice the effort from another seed, on 25 random pairs of this sort, ended over 0.1 eV lower for 8 of 129 structures and as much higher for 1 (by at most 1.2 eV, or 11% of that one's binding against free atoms). It found 6 forms that the first hadn't, and missed 3. With a denser mesh (and a metal one layer thicker) or a wider sheet, the binding per atom of 12 clusters of four against free atoms moved by at most 0.09 eV (2%). Heaped less flat moved by at most 0.11 eV (10% of its mean size), but for one case whose new search missed the lowest heap, by 2.0 eV.", "doubts": ["Some of these results are doubtful; see the notes after them."], "note": "Its flat form's atoms differ in height by 1.0 Å, so that form isn't a level layer.", "energies_eV": {"heaped less flat, for the whole cluster (positive if flat is lower)": {"r²SCAN+rVV10": -0.76, "PBEsol": -0.75, "rev-vdW-DF2": -0.61, "HSE06+D3(BJ)": -0.83}, "binding per atom, against lone adatoms": {"r²SCAN+rVV10": 3.33, "PBEsol": 4.38, "rev-vdW-DF2": 4.09, "HSE06+D3(BJ)": 3.02}, "binding of the last atom, against a lone adatom": {"r²SCAN+rVV10": 5.14, "PBEsol": 6.1, "rev-vdW-DF2": 5.69}, "energy per atom over the bulk metal": {"r²SCAN+rVV10": 4.69, "PBEsol": 4.54, "rev-vdW-DF2": 4.34}, "binding per atom, against free atoms": {"r²SCAN+rVV10": 3.66, "PBEsol": 4.6, "rev-vdW-DF2": 4.39, "HSE06+D3(BJ)": 3.46}, "binding against two clusters, of 2 and 2 atoms": {"r²SCAN+rVV10": 5.66, "PBEsol": 6.32, "rev-vdW-DF2": 5.93, "HSE06+D3(BJ)": 5.21}}, "agreement_on_the_sign": {"heaped less flat, for the whole cluster (positive if flat is lower)": "all 4 methods agree", "binding per atom, against lone adatoms": "all 4 methods agree"}, "changes_of_form": ["Of the flat structures that r²SCAN+rVV10 followed, 10 became heaped and 1 reacted with the surface. So the one that is given may be barely stable, or a saddle."], "reacted_over_the_lowest_intact_in_r²SCAN+rVV10_eV": -1.5, "structures_in_r²SCAN+rVV10": {"surface_cell_ang": [[12.86, 0.0], [-2.05, 12.69]], "flat": {"shape": "three-dimensional", "raised_atoms": 0, "distances_between_neighbours_ang": [2.26, 2.26, 2.26, 2.26, 2.99, 3.09], "each_atom's_nearest_in_the_slab_ang": ["H 3.52", "H 2.29, H 2.54, C 2.75", "H 2.46, H 2.46", "H 3.09"], "heights_over_the_clean_slab's_highest_atom_but_H_ang": [3.01, 1.99, 2.24, 2.62], "largest_move_of_a_slab_atom_but_H_ang": 0.06, "bader_charge_e": 0.1, "atoms'_Hirshfeld_moments_muB": [0.0, 0.0, 0.0, 0.0], "moment_of_the_cell_muB": 0.0, "highest_filled_and_lowest_empty_level_on_the_mesh_from_the_vacuum_eV": [-4.03, -2.74], "binding_within_the_cluster_lifted_off_and_frozen_eV": 13.09, "binding_of_that_frozen_cluster_to_the_slab_eV": 0.78, "distance_to_its_periodic_image_ang": 10.0, "atoms_from_its_middle_ang": ["W 0.73 -1.30 0.54", "W 1.31 0.64 -0.47", "W -1.32 -0.74 -0.22", "W -0.72 1.40 0.16"], "nearest_slab_atoms_ang": ["H 2.26 -0.14 -2.41", "H -1.89 -2.15 -2.15", "H -3.17 -0.89 -1.85", "H 1.62 1.50 -2.85", "C 2.45 0.80 -2.97", "C -2.88 -1.76 -2.46", "H 3.38 1.26 -2.62", "H -1.54 3.09 -2.29"]}, "heaped": {"shape": "three-dimensional", "raised_atoms": 2, "distances_between_neighbours_ang": [2.23, 2.25, 2.29, 2.3, 3.04, 3.06], "each_atom's_nearest_in_the_slab_ang": ["O 2.33, H 2.63", "H 2.34, O 2.37", "H 3.48", "H 3.11, H 3.36"], "heights_over_the_clean_slab's_highest_atom_but_H_ang": [0.1, 0.28, 2.4, 2.19], "largest_move_of_a_slab_atom_but_H_ang": 0.56, "bader_charge_e": 0.19, "atoms'_Hirshfeld_moments_muB": [0.0, 0.0, 0.0, 0.0], "moment_of_the_cell_muB": 0.0, "highest_filled_and_lowest_empty_level_on_the_mesh_from_the_vacuum_eV": [-3.62, -2.35], "binding_within_the_cluster_lifted_off_and_frozen_eV": 13.07, "binding_of_that_frozen_cluster_to_the_slab_eV": 1.57, "distance_to_its_periodic_image_ang": 10.8, "atoms_from_its_middle_ang": ["W 0.88 -0.63 -1.14", "W -1.22 0.16 -0.96", "W 0.78 -0.69 1.15", "W -0.44 1.16 0.95"], "nearest_slab_atoms_ang": ["O 1.28 -2.13 -2.88", "H -3.09 -1.24 -0.91", "O -2.29 0.93 -2.94", "H 1.87 1.80 -1.03", "O 2.38 0.12 -3.45", "C -3.95 -0.66 -1.32", "H -4.23 0.09 -0.59", "Si -3.69 0.02 -3.01", "Si -0.02 -3.18 -2.94", "H -0.65 -3.46 -0.58", "Si 2.27 -1.40 -3.99", "C 1.67 2.45 -1.89", "Si 1.56 1.56 -3.49", "H 0.71 2.92 -1.68"]}, "reacted": {"shape": "three-dimensional", "distances_between_neighbours_ang": [2.33, 2.35, 2.37, 2.45, 2.45, 2.54], "each_atom's_nearest_in_the_slab_ang": ["H 1.98", "H 3.39", "O 2.28", "H 1.88, C 2.19"], "heights_over_the_clean_slab's_highest_atom_but_H_ang": [1.09, 2.41, 0.1, 1.15], "slab_bonds_parted": {"C–H": 1}, "largest_move_of_a_slab_atom_but_H_ang": 0.49, "bader_charge_e": 1.14, "atoms'_Hirshfeld_moments_muB": [-0.4, -0.5, -0.4, -0.6], "moment_of_the_cell_muB": -2.0, "highest_filled_and_lowest_empty_level_on_the_mesh_from_the_vacuum_eV": [-3.59, -2.85], "distance_to_its_periodic_image_ang": 10.6, "atoms_from_its_middle_ang": ["W -1.44 -0.12 -0.10", "W 0.45 -0.60 1.22", "W 0.70 -0.78 -1.09", "W 0.29 1.50 -0.04"], "nearest_slab_atoms_ang": ["H -1.56 1.85 0.01", "C 1.17 2.43 -1.81", "O 0.97 -2.21 -2.84", "H -3.30 -1.33 -0.94", "O 2.00 0.06 -3.28", "H 0.57 3.32 -2.00", "H -4.09 0.23 -0.48", "H 2.19 2.76 -1.57", "C -4.12 -0.63 -1.17", "Si 1.95 -1.43 -3.93", "H -0.87 -3.55 -0.52", "Si -0.33 -3.28 -2.91", "O -2.68 0.90 -2.95", "Si 1.21 1.53 -3.38", "H 4.02 -0.58 -1.43"]}}, "states_in_HSE06+D3(BJ)": {"flat": {"moment_of_the_cell_muB": 0.0, "highest_filled_and_lowest_empty_level_on_the_mesh_from_the_vacuum_eV": [-4.19, -2.44]}, "heaped": {"moment_of_the_cell_muB": 0.0, "highest_filled_and_lowest_empty_level_on_the_mesh_from_the_vacuum_eV": [-3.69, -2.1]}, "clean slab": {"band_edges_from_the_vacuum_on_a_2x2_mesh_through_Gamma_eV": [-8.12, -0.72]}, "D3's_part_of_heaped_less_flat_which_can_jump_with_coordination_eV": -0.6}, "lone_adatom": {"binding_against_the_free_atom_eV": {"r²SCAN+rVV10": 0.33, "PBEsol": 0.22, "rev-vdW-DF2": 0.3, "HSE06+D3(BJ)": 0.44}, "in_r²SCAN+rVV10": {"each_atom's_nearest_in_the_slab_ang": ["H 2.65, H 2.71, H 2.77"], "heights_over_the_clean_slab's_highest_atom_but_H_ang": [0.66], "largest_move_of_a_slab_atom_but_H_ang": 0.15, "bader_charge_e": 0.11, "atoms'_Hirshfeld_moments_muB": [5.5], "moment_of_the_cell_muB": 6.0, "highest_filled_and_lowest_empty_level_on_the_mesh_from_the_vacuum_eV": [-4.01, -1.72]}}, "free_atom's_unpaired_electrons": {"r²SCAN+rVV10": 6.0, "PBEsol": 6.0, "rev-vdW-DF2": 6.0, "HSE06+D3(BJ)": 6.0}, "bulk_metal_cohesive_energy_eV": {"r²SCAN+rVV10": 8.35, "PBEsol": 9.14, "rev-vdW-DF2": 8.73}, "clean_slab_in_r²SCAN+rVV10": {"band_edges_from_the_vacuum_on_a_2x2_mesh_through_Gamma_eV": [-7.33, -0.64]}, "other_runs": "Those of the lone adatom, the clean slab and the other references are in this pair's record of two atoms, and each smaller cluster's in its own.", "notes_on_the_results": {"doubts": ["The flat cluster rests on top of the surface's caps, 1.9 Å higher than the foot of the heaped one, which reaches between them, so heaped less flat isn't a preference of shape. Starts at the lone adatom's depth left no lower intact flat one, though a flat one between them may have been missed.", "With 1, 2, 3 and 4 W a reacted structure lies lower in r²SCAN+rVV10, so the intact ones that the energies use are only metastable."]}, "run_times": ["relaxations with a learned potential, and not DFT, 4 runs (132 atoms): 1 to 28 s each on one shared H100.", "search for a cluster's structures on the learned potential PET-MAD-S v1.6.0 (132 atoms): 1,386 s on 8 vCPUs (AMD EPYC).", "search for a cluster's structures on the learned potential PET-OMat-S v1.0.0 (132 atoms): 862 s on 8 vCPUs (Intel Xeon).", "r²SCAN+rVV10 points of a first look at a cluster, in the DFT code, 4 runs (132 atoms): 435 to 1,316 s each on 8 vCPUs (AMD EPYC, AMD EPYC 9755, Intel Xeon).", "r²SCAN+rVV10 points of a first look at a cluster (first steps chosen on PET-MAD-S v1.6.0, corrected to them), in the DFT code, 8 runs (132 atoms): 312 to 1,079 s each on 8 vCPUs (AMD EPYC, AMD EPYC 9755, Intel Xeon).", "r²SCAN+rVV10 points of a first look at a cluster (first steps chosen on PET-OMat-S v1.0.0, corrected to them), in the DFT code, 17 runs (132 atoms): 226 to 1,504 s each on 8 vCPUs (AMD EPYC, AMD EPYC 9755, Intel Xeon).", "r²SCAN+rVV10 points that relax a cluster, in the DFT code, 3 runs (132 atoms): 97 to 502 s each on 8 vCPUs (AMD EPYC 9755).", "r²SCAN+rVV10 points that relax a cluster (first steps chosen on PET-OMat-S v1.0.0, corrected to them), in the DFT code (132 atoms): 2,311 s on 8 vCPUs (AMD EPYC 9755).", "r²SCAN+rVV10 points that relax a cluster (first steps chosen on PET-MAD-S v1.6.0, corrected to them), in the DFT code, 4 runs (132 atoms): 289 to 1,104 s each on 8 vCPUs (AMD EPYC, AMD EPYC 9755, Intel Xeon).", "r²SCAN+rVV10 points that relax a cluster, with the search for lower states, in the DFT code, 2 runs (132 atoms): 764 to 950 s each on 16 vCPUs (AMD EPYC, Intel Xeon).", "search for a cluster's structures at the lone adatom's depth, on the learned potential PET-MAD-S v1.6.0, 2 runs (132 atoms): 317 to 450 s each on 16 vCPUs (AMD EPYC, Intel Xeon).", "search for a cluster's structures at the lone adatom's depth, on the learned potential PET-OMat-S v1.0.0, 2 runs (132 atoms): 326 to 481 s each on 16 vCPUs (AMD EPYC).", "r²SCAN+rVV10 points that relax a cluster, with the search for lower states (first steps chosen on PET-MAD-S v1.6.0, corrected to them), in the DFT code (132 atoms): 2,370 s on 16 vCPUs (Intel Xeon).", "r²SCAN+rVV10 points of a first look at a cluster (first steps chosen on PET-MAD-S v1.6.0, corrected to them), in the DFT code, 4 runs (132 atoms): 26 to 38 s each on one H100.", "r²SCAN+rVV10 points of a first look at a cluster (first steps chosen on PET-OMat-S v1.0.0, corrected to them), in the DFT code, 4 runs (132 atoms): 29 to 37 s each on one H100.", "r²SCAN+rVV10 points that relax a cluster (first steps chosen on PET-MAD-S v1.6.0, corrected to them), in the DFT code, 2 runs (132 atoms): 35 to 55 s each on one H100.", "PBEsol points that relax a cluster, with the search for lower states, in the DFT code, 2 runs (132 atoms): 149 to 331 s each on 16 vCPUs (AMD EPYC).", "rev-vdW-DF2 points that relax a cluster, with the search for lower states, in the DFT code, 2 runs (132 atoms): 241 to 317 s each on 16 vCPUs (AMD EPYC).", "HSE06+D3(BJ) single point of a cluster on its slab, with the search for lower states, in the DFT code, 2 runs (132 atoms): 2,899 to 4,583 s each on 32 vCPUs (AMD EPYC, AMD EPYC 9755).", "r²SCAN+rVV10 single points of a cluster lifted off its slab, with the search for lower states, in the DFT code, 2 runs (4 atoms): 234 to 267 s each on 8 vCPUs (AMD EPYC 9755, Intel Xeon)."]}